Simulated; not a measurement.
{"property": "segregation of a dopant, solute or vacancy to a planar fault", "host": "AlN", "host_structure": "zinc-blende", "fault": "intrinsic stacking fault on (1 1 1)", "guest": "As on a site of N, neutral", "series": ["Guests on sites of N at the intrinsic stacking fault on (1 1 1) in zinc-blende AlN"], "definition": "A segregation energy is that of the cell with the guest at a site, less that with it at the reference, 12.9 Å from the fault's middle. A negative one means that the fault binds the guest. The record is for this charge alone, which needn't be the stable one.", "method": "r²SCAN in VASP 6.6.1, with plane waves and PAW, in a fixed periodic cell of 264 sites, in which the faults lie 28 Å apart and the guest 10.7 Å from its images. The learned potential PET-MAD, which knows no charge, relaxed 24 starts, with the guest or its neighbours pushed off each site. r²SCAN relaxed every atom, from each ideal site, shaken and without symmetry. It took the PAW files N, Al and As, and our own optimiser moved the atoms. Any Bader charges are critic2's, on VASP's grid, and any moments are within the PAW spheres. The plane waves had a cutoff of 500 eV, with Gaussian smearing of 0.01 eV, and energies are taken to zero width. The k-mesh was 2×2×1, shifted off Γ. Each final structure was run with and without spin, unless it had closed shells and a gap of over 0.4 eV, and the lower state kept. HSE06 and PBEsol repeated the main sites as single points on r²SCAN's structures, at 500 and 500 eV. The structures were scaled by 1.002 for PBEsol, which brings the pure host to that functional's own volume. HSE06 began from r²SCAN's spin, at the one k-point (¼, ¼, ¼) and with a coarser grid for the orbitals, and its energies add r²SCAN's change from those to its own mesh and grid. There is no spin–orbit coupling, and no vibration or temperature. Neighbours are listed out to 2.31 Å, or to 1.22 times the nearest one's distance if that is more. The clean fault's and the perfect crystal's values are from smaller cells, with their own meshes and cutoffs.", "known_errors": "No segregation energy has been checked against a measurement. Wider or longer cells moved ten guests' energies by 0.003 eV (3%) on average, and at most by 0.019. A search with about three times the starts, and harder shakes, changed one of 32 cases drawn at random by over 0.01 eV: an interstitial H, by 0.08. None of those guests had a lone pair. Any checks and tests that are quoted were made in another program, our DFT code, on like cells. On 33 cases in semiconductors, the two programs' segregation energies differed on average by 0.005 eV (2%) in r²SCAN and 0.004 (2%) in HSE06, and at most by 0.04 of 1.5 eV.", "segregation_energy_on_the_site_nearest_the_fault's_middle_eV": {"r2SCAN": 0.265, "HSE06": 0.27, "PBEsol": 0.24}, "agreement": "The methods agree on the sign. They span 0.03, or 12% of their mean size.", "lowest_site_near_the_fault": {"height_ang": 4.71, "segregation_energy_eV": {"r2SCAN": -0.057, "HSE06": -0.064, "PBEsol": -0.062}}, "sites": [{"height_ang": -0.31, "segregation_energy_eV": {"r2SCAN": 0.265, "HSE06": 0.27, "PBEsol": 0.24}, "r2SCAN": {"without_the_guest": {"stacking": "hexagonal", "neighbours_ang": "4 Al at 1.886"}, "neighbours_ang": "3 Al at 2.224, 1 Al at 2.231", "move_off_the_site_ang": 0.01, "bader_charge_e": -2.2, "gap_on_a_mesh_that_misses_the_band_edges_eV": 3.3}}, {"height_ang": 2.19, "segregation_energy_eV": {"r2SCAN": 0.137, "HSE06": 0.139, "PBEsol": 0.12}, "r2SCAN": {"without_the_guest": {"stacking": "hexagonal", "neighbours_ang": "4 Al at 1.887"}, "neighbours_ang": "3 Al at 2.223, 1 Al at 2.250", "move_off_the_site_ang": 0.02, "bader_charge_e": -2.2, "gap_on_a_mesh_that_misses_the_band_edges_eV": 3.1}}, {"height_ang": -2.82, "segregation_energy_eV": {"r2SCAN": 0.069}, "r2SCAN": {"without_the_guest": {"stacking": "cubic", "neighbours_ang": "4 Al at 1.891"}, "neighbours_ang": "4 Al at 2.227", "move_off_the_site_ang": 0.03, "bader_charge_e": -2.2, "gap_on_a_mesh_that_misses_the_band_edges_eV": 3.38}}, {"height_ang": 4.71, "segregation_energy_eV": {"r2SCAN": -0.057, "HSE06": -0.064, "PBEsol": -0.062}, "r2SCAN": {"without_the_guest": {"stacking": "cubic", "neighbours_ang": "3 Al at 1.890, 1 Al at 1.895"}, "neighbours_ang": "3 Al at 2.226, 1 Al at 2.248", "move_off_the_site_ang": 0.05, "bader_charge_e": -2.2, "gap_on_a_mesh_that_misses_the_band_edges_eV": 3.04}}, {"height_ang": 12.27, "segregation_energy_eV": {"r2SCAN": 0.006}, "r2SCAN": {"without_the_guest": {"stacking": "cubic", "neighbours_ang": "4 Al at 1.891"}, "neighbours_ang": "3 Al at 2.223, 1 Al at 2.232", "move_off_the_site_ang": 0.01, "bader_charge_e": -2.2, "gap_on_a_mesh_that_misses_the_band_edges_eV": 3.13}}, {"height_ang": -12.9, "role": "the reference", "stands_at_eV": 0.0, "r2SCAN": {"without_the_guest": {"stacking": "cubic", "neighbours_ang": "4 Al at 1.891"}, "neighbours_ang": "3 Al at 2.223, 1 Al at 2.233", "move_off_the_site_ang": 0.01, "bader_charge_e": -2.2, "gap_on_a_mesh_that_misses_the_band_edges_eV": 3.15}}], "change_in_the_fault's_energy_for_each_percent_of_those_sites_mJ_per_m2": {"about": "It's an estimate for dilute guests spread at random, with no segregation. One part sums the energies on the 4 atomic planes of N nearest the fault, and is uncertain by about 0.5, from the reference alone. The other is from the fault's own stress, as each per cent changes the lattice by +0.289%, taken as alike along all axes.", "r2SCAN": 2.3, "its_parts": {"from_the_sites": 8.0, "from_the_lattice": -5.8}}, "relaxation_volume_at_the_reference_from_the_cell's_pressure_r2SCAN_ang3": 18.0, "clean_fault_r2SCAN": {"energy_mJ_per_m2": -166, "expansion_along_the_normal_ang": -0.045, "volume_for_each_site_ang3": 10.4}, "perfect_crystal_r2SCAN": {"space_group": "F-43m (216)", "unstrained_cell_to_which_the_indices_refer": {"a_ang": 4.368, "b_ang": 4.368, "c_ang": 4.368, "alpha": 90.0, "beta": 90.0, "gamma": 90.0}, "bulk_modulus_at_fixed_shape_and_sites_GPa": 212, "unstrained_gap_on_its_own_denser_mesh_eV": 3.94}, "structures_r2SCAN": {"about": "The atoms are those nearest the guest, in Å from it, with z along the fault's normal.", "cell_ang": [[9.265, -5.349, 0.0], [0.0, 10.698, 0.0], [0.0, 0.0, 27.693]], "at_a_height_of_-0.31_ang": ["As 0.000 0.000 0.000", "Al 0.000 -2.091 0.755", "Al 1.811 1.045 0.755", "Al -1.811 1.046 0.755", "Al 0.000 0.000 -2.231", "Al 0.000 0.000 3.097", "N 1.608 2.745 0.013", "N 3.181 0.020 0.012", "N -1.573 -2.765 0.012", "N 1.573 -2.765 0.013", "N -3.181 0.020 0.012", "N -1.608 2.745 0.012", "N 0.000 -1.850 2.604", "N 1.602 0.925 2.604", "N -1.602 0.925 2.605", "N 1.591 0.918 -2.618", "N 0.000 -1.837 -2.618", "N -1.591 0.918 -2.618"], "at_the_reference": ["As 0.000 0.000 0.000", "Al -1.811 -1.046 0.754", "Al 0.000 2.091 0.754", "Al 1.812 -1.046 0.754", "Al -0.001 0.001 -2.233", "N 1.583 2.762 0.012", "N 3.184 -0.010 0.012", "N -1.601 -2.753 0.012", "N -3.184 -0.010 0.012", "N -1.584 2.763 0.012", "N 1.601 -2.753 0.012", "N -0.001 -1.837 -2.613", "N 1.591 0.920 -2.613", "N -1.593 0.920 -2.613", "N -1.601 -0.925 2.623", "N 0.000 1.849 2.623", "N 1.602 -0.925 2.623"]}, "run_times": ["r²SCAN relaxation of the perfect crystal, in VASP (2 atoms): 113 s on 16 vCPUs (Intel Xeon).", "r²SCAN relaxation of a fault, with single points of it and of the perfect crystal, in VASP (22 atoms): 637 s on 32 vCPUs (AMD EPYC).", "a search of a guest's sites and forms on the learned potential PET-MAD (264 atoms): 270 s on 16 vCPUs (AMD EPYC).", "r²SCAN runs of the wide cell without a guest, in VASP, 2 runs (264 atoms): 1,234 to 8,122 s each on 32 vCPUs (AMD EPYC).", "r²SCAN relaxation and single point of a guest at one site, in VASP, 6 runs (264 atoms): 2,862 to 4,693 s each on 32 vCPUs (AMD EPYC, Intel Xeon).", "HSE06 single points on r²SCAN's structures, in VASP, 4 runs (264 atoms): 3,339 to 3,675 s each on 32 vCPUs (AMD EPYC, Intel Xeon).", "PBEsol search for the perfect crystal's volume, in VASP (2 atoms): 26 s on 16 vCPUs (AMD EPYC).", "PBEsol single points on r²SCAN's structures, in VASP, 4 runs (264 atoms): 370 to 507 s each on 32 vCPUs (AMD EPYC, Intel Xeon)."]}